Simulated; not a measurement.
{"film": "amorphous In–Zn oxide (In:Zn = 1:5)", "defect": "an oxygen vacancy", "series": "Oxygen vacancies in amorphous In–Zn oxide (In:Zn = 1:5), from site to site", "method": "Plane-wave PAW DFT in our DFT code, at the one k-point (¼, ¼, ¼) and at the film's own fixed lattice. r²SCAN found the structures, with the middle of a smooth cutoff at 330 eV in the searches and then at 540 eV. HSE06, DD-PBE0 and HISS are single points at those structures, at 510 eV. DD-PBE0 has 1/ε∞ = 0.253 of exact exchange, by the film's calculated ε∞, and HISS is a double range-separated hybrid. An even number of electrons was relaxed without spin, and then tested for a lower magnetic state in r²SCAN, but in the hybrids only at saddles with a narrow gap. \"HSE06, relaxed\" is no single point, but has each structure converged again in HSE06. At each charge DFT relaxed starting structures about the site, and for a full shell that stayed there a learned potential proposed more. The lowest form at the site was taken, which needn't be the lowest in the cell. Where hops were searched, it then settled, step by step, into any lower minimum that it reaches with its electrons kept, either over less than 0.2 eV or, if that minimum is no hop away, by a way no higher than its lowest hop. Values are for the settled form unless they say otherwise. A vacancy lies at that O site of the perfect film which is left over when all O are matched to those by the least movement, so it can move while trapped electrons stay on some of the same metals. An ionised one often settles at another site, and its main level then includes that move. Annealing, which wasn't done, would let an ionised one find lower sites and the glass close up further about it, and so raise its levels. A hop moves an O or H by over 1.5 Å to another site, or changes what an H is bonded to. It keeps any trapped electrons at every minimum and saddle on its way, and in r²SCAN has a barrier back of at least 0.15 eV. Its barrier is r²SCAN's highest saddle over the start, with no zero-point energy or correction for images. Where it has several, those within 0.1 eV of that one were tested too, and some lower ones, as where its prefactor is large. Its rate adds the waiting time over any of them that lengthens the wait by a quarter or more in some method. An untested one may still be the slowest. A rate is along that one way, and counts no time in any minimum but the start. A hop's end may fall further. A single hop may be undone, so these aren't the activation energies of diffusion. Climbing-image nudged elastic bands (NEBs) ran towards the likeliest neighbouring minima. A saddle was sought at each hump, and any that converged was relaxed down both sides, until saddles, or NEBs with no hump, joined the two ends, or a few rounds had run. The lowest hops found are given, with each sort of end in turn. Rates are from harmonic transition-state theory with quantum modes and no thermal expansion, times Skodje and Truhlar's tunnelling factor for a parabolic barrier. A prefactor is one saddle's rate divided by exp(−barrier/kT), so it includes the zero-point energy, which the barrier leaves out. Every method's rate has r²SCAN's prefactor, in which any other mode within 15 cm⁻¹ of zero counts as 15. The modes are the whole cell's, at the lower cutoff. Structures and charges are r²SCAN's. In, Ga and Zn count as bonded to O within 2.65, 2.35 and 2.5 Å, and to H within 2.45, 2.2 and 2.25. A bond to O is broken or made if it passes that by 0.15 Å on both sides. Coordinates are in Å from the O, the vacant site, the H or the middle of two H.", "film's_making": "The film is modelled by 6 cubic, periodic and stoichiometric cells of 150 atoms, with no surface and no hydrogen of their own. A learned potential cooled each from a melt, at 30 K/ps from 1,900 to 700 K, at no pressure. Most compositions were cooled more slowly, but those like this one then tend to crystallise. 2 more of this film's cells were dropped for beginning to crystallise. r²SCAN relaxed the cells to zero pressure, though a cube keeps a shear stress of about 1 GPa, and aged them: it put a vacancy (neutral, and +2) or a proton at each O, or a hydride beside each metal atom, relaxed, undid that and relaxed again, and kept any form that was over 0.04 eV lower with no O–O or metal–metal bond. A wider search can still find lower ones. A sputtered or ALD film isn't made so, and its structure may differ.", "known_errors": "At 34 sites r²SCAN's search was repeated with twice the effort and another seed. Of their 50 lowest barriers, 37 stayed within 0.05 eV. The rest moved by a median of 24%, and three several-fold, mostly as the defect began in another form. At the full cutoff and with opposite finite differences, 12 hops' r²SCAN prefactors moved by 0.08 of a decade (root mean square; 20%), but the harmonic approximation itself wasn't tested. Converged again in cells eight times as large, in r²SCAN at the lower cutoff, 61 barriers moved by 0.10 eV (root mean square; 12% of their mean), and most where the defect rearranges the film widely. Nine more had saddles whose filled level lay over r²SCAN's conduction edge or within 0.3 eV of it, and at least four of those ionised. Even with their electrons kept at the defect, the nine fell by 25% on average (17% in HSE06 at those structures), and two by over 75%. At the same structures, 31 r²SCAN barriers differed in VASP by 0.05 eV (root mean square; 6%). Against the RPA at the same structures, 36 barriers of defects with H were on average 12% lower in r²SCAN, and 7 to 8% in HSE06 and DD-PBE0, while HISS's scattered by 12%. For 24 of bare vacancies, the root mean square difference was 5% in HSE06 and DD-PBE0, 10% in r²SCAN and 14% in HISS. ", "lab_check": "We found no measured barrier or rate that is known to be this defect's, so these values are unchecked. Models of films' anneals and transistors' drift that were built on like calculations have missed their tests against measurements.", "cell": {"atoms": "In12 Zn60 O78", "side_Å": 12.31, "film's_density_g/cm³": 5.92}, "site": "cell 1, site 148 (Zn4), an O that was chosen at random, apart from its cell's others, but its defect then led to a lower form of the cell, in which it needn't be a typical one", "charges": [{"charge": "+2", "start": {"vacant_O_site_in_the_perfect_film": {"its_metals_(and_how_many_O_each_has)": "Zn at 1.95 Å (4 O), Zn at 1.97 Å (4 O), Zn at 2.01 Å (5 O), Zn at 2.05 Å (4 O)", "Bader_charge_e": -1.27, "electron's_potential_energy_over_the_mean_at_O_eV": 0.1}}, "search": "13 relaxations at neighbouring places, 26 NEBs and 24 saddles", "hops": [{"hop": "the vacancy moves", "saddles_on_the_way": 3, "at_the_highest": "a rearrangement on the way", "film's_change": {"furthest_move": "O by 1.76 Å", "move_over_0.5_Å": "9 O, 3 Zn and 1 In", "bonds_broken": "4 In–O and 8 Zn–O", "bonds_made": "1 In–O and 7 Zn–O"}, "saddle": {"its_unstable_mode_moves_most": "O", "moving_O's_metals": "Zn at 1.88 Å (4 O), Zn at 1.90 Å (4 O), Zn at 1.95 Å (5 O)", "atoms_within_3.5_Å_of_the_moving_O_xyz": "O 0.00 0.00 0.00; Zn -1.52 0.76 0.79; Zn -0.04 -0.21 -1.89; Zn 1.14 -1.31 0.89; Zn 2.28 1.01 -0.87; O 2.79 -0.54 0.20; O -2.45 -1.09 1.13; O 0.56 -0.96 2.73; O 1.86 -0.32 -2.30; In -1.74 -2.44 -0.39; O -0.86 1.33 -2.67; O -0.71 -2.01 -2.27; Zn -0.52 2.78 -1.38; O -2.06 2.42 -0.14; O 0.37 -3.32 -0.04; Zn -1.35 -0.95 2.92; O -1.55 1.28 2.69; O 1.41 3.02 -0.87", "imaginary_wavenumber_cm⁻¹": 114}, "end": {"metals_about_the_emptied_site": "InZn3"}, "end_over_the_start_eV": {"r²SCAN": -0.04, "HSE06": -0.04, "DD-PBE0": -0.03, "HISS": 0.07, "HSE06, relaxed": -0.05}, "barrier_eV": {"r²SCAN": 0.45, "HSE06": 0.52, "DD-PBE0": 0.53, "HISS": 0.66, "HSE06, relaxed": 0.51}, "barrier's_range_across_methods": {"eV": 0.21, "percent_of_their_mean": 40}, "repeats": [{"method": "Exact exchange with RPA correlation in our DFT code, on r²SCAN's orbitals, with a screening cutoff of 200 eV and at the same k-point and structures. The program warns of so coarse a mesh, but in one InGaZnO₄ cell a 2×2×2 one moved a level and two barriers by under 0.01 eV (about 1% of a barrier).", "barrier_eV": 0.51}], "zero-point_change_eV": -0.07, "other_saddles_that_slow_it": [{"over_r²SCAN's_highest_eV": {"r²SCAN": -0.1, "HSE06": -0.16, "DD-PBE0": -0.17, "HISS": -0.33}, "imaginary_wavenumber_cm⁻¹": 104, "zero-point_change_eV": -0.01, "prefactor_THz": {"100 °C": 9.9, "250 °C": 10.0, "400 °C": 11.0}}, {"over_r²SCAN's_highest_eV": {"r²SCAN": -0.13, "HSE06": -0.11, "DD-PBE0": -0.1, "HISS": -0.01}, "imaginary_wavenumber_cm⁻¹": 79, "zero-point_change_eV": -0.1, "prefactor_THz": {"100 °C": 650.0, "250 °C": 460.0, "400 °C": 390.0}}], "rates": {"100 °C": {"prefactor_THz": 620.0, "log10_of_the_rate_per_second": {"r²SCAN": 8.2, "HSE06": 7.6, "DD-PBE0": 7.5, "HISS": 5.7, "HSE06, relaxed": 7.7}, "range_in_decades": 2.5}, "250 °C": {"prefactor_THz": 510.0, "log10_of_the_rate_per_second": {"r²SCAN": 9.6, "HSE06": 9.3, "DD-PBE0": 9.2, "HISS": 8.1, "HSE06, relaxed": 9.4}, "range_in_decades": 1.5}, "400 °C": {"prefactor_THz": 480.0, "log10_of_the_rate_per_second": {"r²SCAN": 10.4, "HSE06": 10.2, "DD-PBE0": 10.1, "HISS": 9.4, "HSE06, relaxed": 10.2}, "range_in_decades": 0.9}}, "notes": ["Its rates count the other saddles given too, while the barrier and the prefactor beside them are those of r²SCAN's highest alone. A height over it is from single points at both saddles, as the search left them, with spin tested only at a narrow gap. Relaxed HSE06 takes HSE06's."]}, {"hop": "the vacancy moves", "saddles_on_the_way": 3, "at_the_highest": "a rearrangement on the way", "film's_change": {"furthest_move": "O by 2.29 Å", "move_over_0.5_Å": "4 O and 4 Zn", "bonds_broken": "1 In–O and 9 Zn–O", "bonds_made": "2 In–O and 5 Zn–O"}, "saddle": {"its_unstable_mode_moves_most": "O", "moving_O's_metals": "Zn at 1.97 Å (4 O), Zn at 2.09 Å (4 O), Zn at 2.19 Å (4 O), In at 2.27 Å (5 O)", "atoms_within_3.5_Å_of_the_moving_O_xyz": "O 0.00 0.00 0.00; Zn -1.08 -1.31 0.99; Zn 1.72 -1.09 -0.47; Zn -1.11 1.82 0.49; In 0.81 1.33 -1.65; Zn -0.98 -1.47 -1.84; O 0.85 2.53 0.14; In 1.90 1.40 1.62; O -0.46 0.20 -2.87; O 0.93 -1.97 -2.02; O 2.70 0.37 -1.42; O -1.51 -2.69 -0.35; O -1.40 1.53 2.32; O 0.09 -2.20 2.28", "imaginary_wavenumber_cm⁻¹": 57}, "end": {"metals_about_the_emptied_site": "Zn4"}, "end_over_the_start_eV": {"r²SCAN": 0.7, "HSE06": 0.78, "DD-PBE0": 0.78, "HISS": 0.78, "HSE06, relaxed": 0.78}, "barrier_eV": {"r²SCAN": 0.84, "HSE06": 0.84, "DD-PBE0": 0.84, "HISS": 0.78, "HSE06, relaxed": 0.85}, "barrier's_range_across_methods": {"eV": 0.07, "percent_of_their_mean": 9}, "zero-point_change_eV": 0.02, "rates": {"100 °C": {"prefactor_THz": 3.7, "log10_of_the_rate_per_second": {"r²SCAN": 1.2, "HSE06": 1.2, "DD-PBE0": 1.2, "HISS": 2.1, "HSE06, relaxed": 1.1}, "range_in_decades": 1.0}, "250 °C": {"prefactor_THz": 4.4, "log10_of_the_rate_per_second": {"r²SCAN": 4.5, "HSE06": 4.5, "DD-PBE0": 4.5, "HISS": 5.2, "HSE06, relaxed": 4.5}, "range_in_decades": 0.7}, "400 °C": {"prefactor_THz": 4.8, "log10_of_the_rate_per_second": {"r²SCAN": 6.4, "HSE06": 6.4, "DD-PBE0": 6.4, "HISS": 6.9, "HSE06, relaxed": 6.3}, "range_in_decades": 0.5}}, "notes": ["In HISS there is little or no barrier back, so the end wouldn't last."]}, {"hop": "the vacancy moves", "saddles_on_the_way": 1, "film's_change": {"furthest_move": "O by 1.82 Å", "move_over_0.5_Å": "3 O and 4 Zn", "bonds_broken": "5 Zn–O", "bonds_made": "1 In–O and 3 Zn–O"}, "saddle": {"its_unstable_mode_moves_most": "O", "moving_O's_metals": "Zn at 1.84 Å (3 O), Zn at 1.95 Å (4 O), Zn at 1.98 Å (4 O)", "atoms_within_3.5_Å_of_the_moving_O_xyz": "O 0.00 0.00 0.00; Zn 1.21 -0.26 -1.36; Zn 0.71 1.50 1.03; Zn -1.89 -0.41 0.43; O 1.37 0.24 2.41; O -1.66 -2.21 -0.35; Zn -1.55 1.43 -1.88; Zn 2.42 -0.92 1.37; O 0.29 2.15 -1.98; O -0.98 2.25 1.71; Zn -1.22 -1.76 -2.17; O 0.71 -1.80 -2.45; O -3.02 0.95 -0.58; Zn -0.22 -3.18 0.51; O -0.62 -2.42 2.31; Zn 0.09 -0.91 3.30; O 2.34 2.51 0.35; O -2.62 -0.19 2.24", "imaginary_wavenumber_cm⁻¹": 85}, "end": {"metals_about_the_emptied_site": "Zn4"}, "end_over_the_start_eV": {"r²SCAN": 0.97, "HSE06": 1.05, "DD-PBE0": 1.05, "HISS": 1.1, "HSE06, relaxed": 1.05}, "barrier_eV": {"r²SCAN": 1.21, "HSE06": 1.29, "DD-PBE0": 1.29, "HISS": 1.34, "HSE06, relaxed": 1.29}, "barrier's_range_across_methods": {"eV": 0.13, "percent_of_their_mean": 10}, "zero-point_change_eV": -0.02, "rates": {"100 °C": {"prefactor_THz": 72.0, "log10_of_the_rate_per_second": {"r²SCAN": -2.4, "HSE06": -3.5, "DD-PBE0": -3.5, "HISS": -4.2, "HSE06, relaxed": -3.5}, "range_in_decades": 1.8}, "250 °C": {"prefactor_THz": 73.0, "log10_of_the_rate_per_second": {"r²SCAN": 2.2, "HSE06": 1.5, "DD-PBE0": 1.5, "HISS": 1.0, "HSE06, relaxed": 1.5}, "range_in_decades": 1.3}, "400 °C": {"prefactor_THz": 73.0, "log10_of_the_rate_per_second": {"r²SCAN": 4.8, "HSE06": 4.2, "DD-PBE0": 4.2, "HISS": 3.8, "HSE06, relaxed": 4.2}, "range_in_decades": 1.0}}}]}, {"charge": "0", "start": {"vacant_O_site_in_the_perfect_film": {"its_metals_(and_how_many_O_each_has)": "Zn at 1.95 Å (4 O), Zn at 1.97 Å (4 O), Zn at 2.01 Å (5 O), Zn at 2.05 Å (4 O)", "Bader_charge_e": -1.27, "electron's_potential_energy_over_the_mean_at_O_eV": 0.1}, "trapped_electrons": {"of_the_highest_filled_level": "Zn with 3 O has 15% (and gains 0.42 e), Zn with 3 O has 15% (and gains 0.39 e), Zn with 4 O has 4% (and gains 0.12 e)", "closest_of_those_metals": "Zn–Zn at 2.56 Å, against 2.98 in the perfect film"}}, "search": "14 relaxations at neighbouring places, 14 NEBs and 14 saddles", "ionising": "It can give electrons to the conduction band. In r²SCAN the lowest such way found has its top 0.00 eV over the start. That is only an upper bound, and has no rate, since the band lies well over its true edge at this k-point.", "hops": "None with a converged saddle and its electrons trapped all the way was found within about 3.5 eV, which doesn't show that there is none."}], "note_on_the_runs": "A run of rough relaxations has up to four, with the time of all and the steps of the longest.", "run_times": ["rough r²SCAN relaxations of a search, in our DFT code, 19 runs (149 atoms): 65 to 694 s each on 4 vCPUs (AMD EPYC, Intel Xeon).", "rough r²SCAN bands, with their saddles and descents, in our DFT code, 46 runs (149 atoms): 74 to 2,885 s each on 8 vCPUs (AMD EPYC, Intel Xeon).", "rough r²SCAN bands, with their saddles and descents, in our DFT code, 41 runs (149 atoms): 141 to 5,087 s each on 4 vCPUs (AMD EPYC, Intel Xeon).", "rough r²SCAN bands, with their saddles and descents, in our DFT code (149 atoms): 27 s on one H100.", "r²SCAN saddle search and single point, in our DFT code, 3 runs (149 atoms): 154 to 514 s each on 8 vCPUs (AMD EPYC, Intel Xeon).", "single points in HSE06, DD-PBE0, HISS, with the search for lower states, in our DFT code, 6 runs (149 atoms): 37 to 83 s each on one H100.", "HSE06 saddle search and single point, in our DFT code, 3 runs (149 atoms): 25 to 28 s each on one H100.", "r²SCAN relaxation and single point, in our DFT code, 4 runs (149 atoms): 138 to 524 s each on 8 vCPUs (AMD EPYC, Intel Xeon).", "HSE06 relaxation and single point, in our DFT code, 3 runs (149 atoms): 22 to 33 s each on one H100.", "the whole cell's rough r²SCAN force constants, by finite differences, in our DFT code, 6 runs (149 atoms): 137 to 204 s each on one H100.", "single point with r²SCAN, then the RPA, in our DFT code, 2 runs (149 atoms): 67 to 69 s each on one H100.", "single points in r²SCAN, HSE06, DD-PBE0, HISS, with the search for lower states, in our DFT code, 3 runs (149 atoms): 39 to 50 s each on one H100."]}